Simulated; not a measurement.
{"material": "P-6m2 ZrTe(10-10) on P2₁/m HfS₃(001)", "family": "metals on semiconductors and insulators", "design": {"substrate": "HfS3", "film": "ZrTe", "fit": 1}, "method": "One abrupt interface between two stoichiometric slabs in vacuum, at 0 K, with the film strained to the substrate. Indices are on the axes of each space group's standard setting. Each crystal was relaxed beforehand in r²SCAN+rVV10 in VASP. The learned potential PET-MAD ranked its faces and endings, and with D3 chose the arrangement, and but for magnetic metals and some other magnets set the film's thinning and inner displacements and each slab's far face, which DFT holds as they are. r²SCAN+rVV10 in our DFT code (PAW, 480 eV, dipole correction) relaxed up to 6 Å on each side of the interface, and the same atoms of each slab alone, for up to three pairs of endings. The values are those of the pair with the highest work of separation less the cost of its two cuts, which is the potential's less what the bare slabs gain in DFT. Band edges are those of the unstrained bulk crystals in HSE06, plus any spin–orbit shift from r²SCAN in VASP, lined up by the atoms' potentials in each slab's middle, and followed to the interface along any field there.", "check_against_measurements": {"summary": "The barriers were compared with published measurements on 249 pairs, whatever face was measured and with a pair's two barriers related by its measured gap, and were 0.45 eV off for electrons and 0.53 for holes (root mean square), with the largest misses on wide gaps. Their differences between two substrates under one metal beat predicting none, though for electrons only narrowly without the gaps of over 5 eV, but those between two metals on one substrate didn't: they were 0.44 eV off against 0.38, though 70% of those measured at 0.2 eV or more had the right sign. The works were compared with those of 62 pairs, mostly from liquid drops on ceramics or glass and then raised by 28% (the median by which the solid metals' calculated surface energies exceed their liquids' measured surface tensions), and were 0.76 J/m² too high on average, most of all on nitrides, SiC and diamond, and their differences were worse than predicting none (1.04 against 0.54 J/m²). The dipole is unchecked. Where two metals' barriers were calculated to differ by 0.65 eV or more, the measured difference was typically a third of that, so a ranking of metals is the calculation's, and may not hold in real contacts. The 25 electron barriers that were calculated at 0.6 eV or less, with 1.5 eV or more for holes, were 0.5 eV too low on average. About a fifth of the library was added after this comparison: most of its magnets, ordered alloys and semimetals, every crystal of over 24 atoms, and those with Pr, Nd or a noble gas. Eleven electron barriers with those metals, seven of them Cr's, were then 0.77 eV off, or 0.43 without Cr on BN, which was 2.2 eV too low. Three more were stopped unfinished.", "properties": {"electron barrier": {"bar": "missed, with an error in a change of substrate of 0.63 eV, against a bar of 0.40 and 1.31 for predicting no change", "least_change_taken_as_resolved": "0.65 eV"}, "hole barrier": {"bar": "missed, with an error in a change of substrate of 0.80 eV, against a bar of 0.40 and 1.71 for predicting no change", "least_change_taken_as_resolved": "0.8 eV"}}, "failed": {"a barrier's change between two metals on one substrate": "an error of 0.44 eV, against a bar of 0.40 and 0.38 for predicting no change", "work of separation": "an error in a change of 1.04 J/m², against a bar of 0.45 and 0.54 for predicting no change"}}, "known_limit": "Against measurements of liquid metals on crystals with a gap, this method's works of separation did worse than predicting no change. They are those of ideal, clean faces, and can be many times the measured ones, above all on diamond, SiC and nitrides.", "warnings": ["Nothing tests how far the two crystals would react in time, or whether this interface could be grown. Other faces, endings or oxygen contents can give very different values."], "caution": "Some of these results are doubtful; see the notes after them.", "substrate": {"formula": "HfS3", "space_group": "P2_1/m", "lattice_lengths_A": [5.096, 3.591, 8.996], "face": "(001)", "cells_in_the_ending": 1, "outer_planes_before_relaxing": "S₂, Hf at 1.6 Å, S at 2.5 Å", "on_the_relaxed_bare_face": "each element's outermost atom lies at a depth of 0.0 Å for S and 1.6 Å for Hf", "hse06_gap_eV": 1.94, "r2scan_rvv10_gap_without_spin_orbit_coupling_eV": 1.41, "spin_orbit_coupling_included": true, "bare_ionisation_energy_eV": 6.54, "bare_electron_affinity_eV": 4.6}, "film": {"formula": "ZrTe", "space_group": "P-6m2", "lattice_lengths_A": [3.785, 3.785, 3.873], "face": "(10-10)", "cells_in_the_ending": 1, "outer_planes_before_relaxing": "Te, Zr at 1.1 Å", "on_the_relaxed_bare_face": "each element's outermost atom lies at a depth of 0.0 Å for Te and 1.2 Å for Zr", "note": "The lattice lengths are the unstrained crystal's, and the bare levels the strained film's.", "bare_work_function_eV": 4.67}, "fit": "6 cells of ZrTe(10-10) on 5 of HfS₃(001), with [2-423] along [120], in 91.5 Å² and 168 atoms; the film is strained by +4.3% and −0.3% in the plane and −1.7% along its normal", "values": {"electron_barrier_eV": 0.21, "hole_barrier_eV": 1.73, "work_of_separation_J_per_m2": 0.27, "shortest_distance_across_A": 3.64, "interface_dipole_eV": -0.15}, "standard_errors": {"electron_barrier_eV": 0.2, "hole_barrier_eV": 0.2, "interface_dipole_eV": 0.2}, "definitions": {"electron_barrier_eV": "The substrate's conduction edge less the Fermi level.", "hole_barrier_eV": "The Fermi level less the substrate's valence edge.", "work_of_separation_J_per_m2": "The energy to part the interface into two relaxed slabs, with the film still strained.", "shortest_distance_across_A": "The shortest distance between an atom of the substrate and one of the film.", "interface_dipole_eV": "How far joining raises the film's levels against the substrate's, from where a common vacuum level puts them.", "standard_errors": "Rough allowances for tied endings, a field in a slab, charge in r²SCAN's bands or a semimetal's gap on the k-mesh. They aren't statistical, and leave out the method's own error."}, "search": ["the learned potential PET-MAD, with D3's dispersion, relaxed 32 placings, and has a work of separation of 0.25 J/m² for this one", "HfS₃ ends, before relaxing and in one cell of its face, in S₂, Hf at 1.6 Å, S at 2.5 Å", "ZrTe ends, before relaxing and in one cell of its face, in Te, Zr at 1.1 Å"], "other_endings": [], "bonding": "shortest distance across 3.64 Å (Te–S, the film's atom first); contacts within 1.17 times their covalent radii and 0.7 Å of both atoms' shortest: none", "structure": {"cell_A": [[-7.182, 5.096, 0.0], [-3.591, -10.191, 0.0], [0.0, 0.0, 51.2]], "symbols": "S S Hf S S Hf S S S S Hf S S Hf S S S S Hf S S Hf S S S S Hf S S Hf S S S S Hf S S Hf S S S S Hf S S Hf S S S S Hf S S Hf S S S S Hf S S Hf S S S S Hf S S Hf S S S S Hf S S Hf S S S S Hf S S Hf S S S S Hf S S Hf S S S S Hf S S Hf S S S S Hf S S Hf S S S S Hf S S Hf S S Zr Te Zr Te Zr Te Zr Te Zr Te Zr Te Zr Te Zr Te Zr Te Zr Te Zr Te Zr Te Zr Te Zr Te Zr Te Zr Te Zr Te Zr Te Zr Te Zr Te Zr Te Zr Te Zr Te Zr Te", "substrate_atoms": 120, "positions_from_the_learned_potential_A": [[-6.28, -0.16, 6.78], [-6.29, -3.18, 6.79], [-4.49, -4.22, 8.34], [-4.49, -1.67, 9.24], [-6.29, -4.22, 10.19], [-6.28, -1.67, 11.09], [-4.49, -2.72, 12.63], [-4.49, -0.64, 12.65], [-6.28, -4.07, 15.69], [-6.28, -2.0, 15.7], [-4.49, -3.04, 17.25], [-4.49, -0.49, 18.15], [-6.28, -3.04, 19.1], [-6.28, -0.49, 20.0], [-4.49, -1.54, 21.55], [-4.49, -4.56, 21.56], [-6.28, -2.89, 24.61], [-6.28, -0.82, 24.62], [-4.49, -1.86, 26.17], [-4.48, -4.41, 27.06], [-6.28, -1.86, 28.02], [-6.28, -4.42, 28.9], [-4.47, -0.35, 30.46], [-4.49, -3.4, 30.47], [-9.87, -5.25, 6.78], [-6.29, 1.92, 6.79], [-4.49, 0.88, 8.34], [-8.08, -6.77, 9.24], [-6.29, 0.87, 10.19], [-6.28, 3.42, 11.09], [-4.49, 2.38, 12.63], [-8.08, -5.74, 12.65], [-6.28, 1.02, 15.69], [-6.28, 3.1, 15.7], [-4.49, 2.05, 17.25], [-8.08, -5.59, 18.15], [-6.28, 2.05, 19.1], [-9.87, -5.59, 20.0], [-8.08, -6.63, 21.55], [-4.49, 0.54, 21.56], [-6.28, 2.2, 24.61], [-6.28, 4.28, 24.62], [-8.08, -6.96, 26.17], [-4.49, 0.69, 27.07], [-6.28, 3.23, 28.02], [-6.28, 0.68, 28.92], [-8.09, -5.42, 30.48], [-4.49, 1.72, 30.48], [-2.69, -0.16, 6.78], [-2.7, -3.18, 6.79], [-8.08, 0.88, 8.34], [-0.9, -1.67, 9.24], [-2.69, -4.22, 10.19], [-2.69, -1.67, 11.09], [-8.08, 2.38, 12.63], [-0.9, -0.64, 12.65], [-2.69, -4.07, 15.69], [-2.69, -2.0, 15.7], [-8.08, 2.05, 17.25], [-0.9, -0.49, 18.15], [-2.69, -3.04, 19.1], [-2.69, -0.49, 20.0], [-0.9, -1.54, 21.55], [-8.08, 0.54, 21.56], [-2.69, -2.89, 24.61], [-2.69, -0.82, 24.62], [-0.9, -1.86, 26.17], [-8.07, 0.68, 27.07], [-2.69, -1.87, 28.02], [-2.69, -4.42, 28.91], [-0.88, -0.37, 30.41], [-8.1, 1.73, 30.46], [-6.28, -5.25, 6.78], [-6.29, -8.27, 6.79], [-4.49, -9.31, 8.34], [-4.49, -6.77, 9.24], [-2.69, 0.87, 10.19], [-6.28, -6.77, 11.09], [-4.49, -7.81, 12.63], [-4.49, -5.74, 12.65], [-2.69, 1.02, 15.69], [-6.28, -7.09, 15.7], [-4.49, -8.14, 17.25], [-4.49, -5.59, 18.15], [-6.28, -8.14, 19.1], [-6.28, -5.59, 20.0], [-4.49, -6.63, 21.55], [-0.9, 0.54, 21.56], [-6.28, -7.99, 24.61], [-6.28, -5.92, 24.62], [-4.49, -6.96, 26.17], [-4.49, -9.5, 27.06], [-6.28, -6.96, 28.02], [-2.69, 0.69, 28.91], [-4.5, -5.47, 30.44], [-4.47, -8.49, 30.49], [-2.69, -5.25, 6.78], [-9.88, -3.18, 6.79], [-8.08, -4.22, 8.34], [-8.08, -1.67, 9.24], [-9.88, -4.22, 10.19], [-2.69, -6.77, 11.09], [-8.08, -2.72, 12.63], [-8.08, -0.64, 12.65], [-9.87, -4.07, 15.69], [-2.69, -7.09, 15.7], [-8.08, -3.04, 17.25], [-8.08, -0.49, 18.15], [-9.87, -3.04, 19.1], [-2.69, -5.59, 20.0], [-8.08, -1.54, 21.55], [-8.08, -4.56, 21.56], [-9.87, -2.89, 24.61], [-2.69, -5.92, 24.62], [-8.08, -1.86, 26.17], [-8.08, -4.41, 27.05], [-2.69, -6.96, 28.01], [-9.87, -4.41, 28.9], [-8.07, -0.34, 30.5], [-8.06, -3.35, 30.41], [-3.19, -0.86, 44.42], [-4.09, -3.41, 43.87], [-4.09, 0.83, 41.66], [-4.99, -1.72, 40.57], [-3.19, -0.86, 38.42], [-4.1, -3.42, 37.35], [-4.09, 0.84, 35.19], [-5.0, -1.72, 33.99], [-4.99, 2.54, 44.42], [-5.89, -0.01, 43.87], [-9.47, -5.97, 41.66], [-6.78, 1.68, 40.57], [-4.99, 2.53, 38.42], [-5.89, -0.01, 37.35], [-9.47, -5.96, 35.2], [-6.77, 1.69, 33.97], [-8.58, 0.84, 44.42], [-9.48, -1.71, 43.87], [-2.29, -2.57, 41.66], [-3.19, -5.12, 40.57], [-8.58, 0.84, 38.42], [-9.48, -1.71, 37.34], [-2.29, -2.57, 35.2], [-3.19, -5.11, 33.97], [-4.99, -5.95, 44.42], [-5.89, -8.5, 43.87], [-5.88, -4.27, 41.66], [-6.78, -6.81, 40.57], [-4.99, -5.96, 38.42], [-5.89, -8.51, 37.35], [-5.88, -4.27, 35.2], [-6.77, -6.81, 33.96], [-6.78, -2.56, 44.42], [-7.68, -5.11, 43.87], [-7.68, -0.87, 41.66], [-8.58, -3.42, 40.57], [-6.78, -2.56, 38.42], [-7.68, -5.11, 37.35], [-7.68, -0.86, 35.19], [-8.59, -3.41, 34.0], [-10.38, -4.26, 44.42], [-7.68, 3.39, 43.87], [-4.09, -7.66, 41.66], [-1.4, -0.02, 40.57], [-10.37, -4.26, 38.42], [-7.68, 3.38, 37.35], [-4.09, -7.66, 35.2], [-1.42, -0.02, 34.01]], "relaxed_positions_A": [[-6.28, -0.16, 6.78], [-6.29, -3.18, 6.79], [-4.49, -4.22, 8.34], [-4.49, -1.67, 9.24], [-6.29, -4.22, 10.19], [-6.28, -1.67, 11.09], [-4.49, -2.72, 12.63], [-4.49, -0.64, 12.65], [-6.28, -4.07, 15.69], [-6.28, -2.0, 15.7], [-4.49, -3.04, 17.25], [-4.49, -0.49, 18.15], [-6.28, -3.04, 19.1], [-6.28, -0.49, 20.0], [-4.49, -1.54, 21.55], [-4.49, -4.56, 21.56], [-6.28, -2.89, 24.61], [-6.28, -0.82, 24.62], [-4.49, -1.86, 26.17], [-4.48, -4.41, 27.07], [-6.28, -1.86, 28.03], [-6.28, -4.42, 28.92], [-4.47, -0.36, 30.48], [-4.49, -3.4, 30.5], [-9.87, -5.25, 6.78], [-6.29, 1.92, 6.79], [-4.49, 0.88, 8.34], [-8.08, -6.77, 9.24], [-6.29, 0.87, 10.19], [-6.28, 3.42, 11.09], [-4.49, 2.38, 12.63], [-8.08, -5.74, 12.65], [-6.28, 1.02, 15.69], [-6.28, 3.1, 15.7], [-4.49, 2.05, 17.25], [-8.08, -5.59, 18.15], [-6.28, 2.05, 19.1], [-9.87, -5.59, 20.0], [-8.08, -6.63, 21.55], [-4.49, 0.54, 21.56], [-6.28, 2.2, 24.61], [-6.28, 4.28, 24.62], [-8.08, -6.96, 26.17], [-4.49, 0.69, 27.08], [-6.28, 3.23, 28.02], [-6.28, 0.69, 28.94], [-8.09, -5.42, 30.51], [-4.49, 1.72, 30.5], [-2.69, -0.16, 6.78], [-2.7, -3.18, 6.79], [-8.08, 0.88, 8.34], [-0.9, -1.67, 9.24], [-2.69, -4.22, 10.19], [-2.69, -1.67, 11.09], [-8.08, 2.38, 12.63], [-0.9, -0.64, 12.65], [-2.69, -4.07, 15.69], [-2.69, -2.0, 15.7], [-8.08, 2.05, 17.25], [-0.9, -0.49, 18.15], [-2.69, -3.04, 19.1], [-2.69, -0.49, 20.0], [-0.9, -1.54, 21.55], [-8.08, 0.54, 21.56], [-2.69, -2.89, 24.61], [-2.69, -0.82, 24.62], [-0.9, -1.86, 26.17], [-8.08, 0.68, 27.08], [-2.7, -1.86, 28.02], [-2.7, -4.42, 28.93], [-0.89, -0.37, 30.44], [-8.1, 1.74, 30.47], [-6.28, -5.25, 6.78], [-6.29, -8.27, 6.79], [-4.49, -9.31, 8.34], [-4.49, -6.77, 9.24], [-2.69, 0.87, 10.19], [-6.28, -6.77, 11.09], [-4.49, -7.81, 12.63], [-4.49, -5.74, 12.65], [-2.69, 1.02, 15.69], [-6.28, -7.09, 15.7], [-4.49, -8.14, 17.25], [-4.49, -5.59, 18.15], [-6.28, -8.14, 19.1], [-6.28, -5.59, 20.0], [-4.49, -6.63, 21.55], [-0.9, 0.54, 21.56], [-6.28, -7.99, 24.61], [-6.28, -5.92, 24.62], [-4.49, -6.96, 26.17], [-4.49, -9.5, 27.07], [-6.29, -6.96, 28.03], [-2.69, 0.69, 28.93], [-4.5, -5.47, 30.46], [-4.48, -8.49, 30.52], [-2.69, -5.25, 6.78], [-9.88, -3.18, 6.79], [-8.08, -4.22, 8.34], [-8.08, -1.67, 9.24], [-9.88, -4.22, 10.19], [-2.69, -6.77, 11.09], [-8.08, -2.72, 12.63], [-8.08, -0.64, 12.65], [-9.87, -4.07, 15.69], [-2.69, -7.09, 15.7], [-8.08, -3.04, 17.25], [-8.08, -0.49, 18.15], [-9.87, -3.04, 19.1], [-2.69, -5.59, 20.0], [-8.08, -1.54, 21.55], [-8.08, -4.56, 21.56], [-9.87, -2.89, 24.61], [-2.69, -5.92, 24.62], [-8.08, -1.86, 26.17], [-8.08, -4.41, 27.06], [-2.69, -6.96, 28.02], [-9.87, -4.4, 28.92], [-8.07, -0.34, 30.53], [-8.07, -3.34, 30.42], [-3.2, -0.85, 44.4], [-4.1, -3.4, 43.85], [-4.09, 0.83, 41.65], [-4.99, -1.71, 40.56], [-3.19, -0.86, 38.4], [-4.09, -3.41, 37.34], [-4.09, 0.83, 35.2], [-5.0, -1.72, 34.02], [-4.99, 2.54, 44.4], [-5.89, -0.0, 43.85], [-9.48, -5.96, 41.65], [-6.79, 1.68, 40.56], [-4.99, 2.53, 38.4], [-5.89, -0.02, 37.34], [-9.47, -5.97, 35.2], [-6.77, 1.68, 34.0], [-8.58, 0.85, 44.4], [-9.48, -1.7, 43.85], [-2.29, -2.56, 41.65], [-3.2, -5.11, 40.56], [-8.58, 0.83, 38.4], [-9.48, -1.71, 37.34], [-2.3, -2.57, 35.21], [-3.18, -5.11, 34.0], [-4.99, -5.95, 44.4], [-5.89, -8.5, 43.85], [-5.89, -4.26, 41.65], [-6.79, -6.81, 40.56], [-4.99, -5.96, 38.4], [-5.89, -8.51, 37.34], [-5.89, -4.27, 35.21], [-6.77, -6.81, 33.99], [-6.79, -2.55, 44.4], [-7.69, -5.1, 43.85], [-7.68, -0.86, 41.65], [-8.58, -3.41, 40.56], [-6.78, -2.57, 38.4], [-7.68, -5.11, 37.34], [-7.68, -0.87, 35.2], [-8.59, -3.42, 34.02], [-10.38, -4.25, 44.4], [-7.69, 3.39, 43.85], [-4.09, -7.66, 41.65], [-1.4, -0.02, 40.56], [-10.38, -4.26, 38.4], [-7.68, 3.38, 37.34], [-4.09, -7.66, 35.2], [-1.41, -0.02, 34.03]], "largest_force_eV_per_A": 0.021}, "notes_on_the_results": {"warnings": ["The Fermi level has reached r²SCAN's own conduction band, whose carriers hold it back, so the barriers are less sure. The edges are read just behind the relaxed atoms."]}, "run_times": ["structure search with the learned potential PET-MAD and D3 (168 atoms): 201 s on 16 vCPUs (AMD EPYC).", "r²SCAN+rVV10 potentials and edges of a bulk crystal in our DFT code (8 atoms): 7 s on 16 vCPUs (Intel Xeon).", "HSE06 band edges of a bulk crystal in our DFT code (8 atoms): 13 s on 16 vCPUs (Intel Xeon).", "r²SCAN+rVV10 relaxation of a slab in our DFT code, 3 runs (48 to 168 atoms): 48 to 595 s each on 16 vCPUs (Intel Xeon).", "r²SCAN+rVV10 single point of a slab in our DFT code (168 atoms): 308 s on 60 vCPUs (Intel Xeon).", "r²SCAN+rVV10 single point of a slab in our DFT code, 2 runs (48 to 120 atoms): 60 to 258 s each on 16 vCPUs (Intel Xeon)."]}